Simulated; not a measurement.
{"material": "Pmc2₁ AlGaN₂(100) [wurtzite (11-20)] on Cm ScAl₃N₄(010) [wurtzite (11-20)]", "family": "junctions of semiconductors and insulators", "design": {"substrate": "ScAl3N4", "film": "AlGaN2", "fit": 1}, "method": "One abrupt interface between two stoichiometric slabs in vacuum, at 0 K, with the film strained to the substrate. Indices are on the axes of each space group's standard setting. Each crystal was relaxed beforehand in r²SCAN+rVV10 in VASP. The learned potential PET-MAD ranked its faces and endings, and with D3 chose the arrangement, and but for magnetic metals and some other magnets set the film's thinning and inner displacements and each slab's far face, which DFT holds as they are. r²SCAN+rVV10 in our DFT code (PAW, 480 eV, dipole correction) relaxed up to 6 Å on each side of the interface, and the same atoms of each slab alone, for up to three pairs of endings. The values are those of the pair with the highest work of separation less the cost of its two cuts, which is the potential's less what the bare slabs gain in DFT. Band edges are those of the unstrained bulk crystals in HSE06, plus any spin–orbit shift from r²SCAN in VASP, lined up by the atoms' potentials in each slab's middle, and followed to the interface along any field there.", "check_against_measurements": {"summary": "The valence offsets were compared with published measurements on 103 pairs, whatever face was measured, and the conduction offsets on 40, many of them derived from measured gaps. They were 0.91 and 0.93 eV off (root mean square). Half of the valence offsets were within 0.38 eV, but 19 missed by over 1 eV, and the worst by 3.9 eV. Sorted afterwards, those with a face that is said to be made neutral by a partly filled plane, or with a warning of a field, did no better than predicting no change, and those with a gap of over 6 eV were about 1.2 eV off. The work and the dipole are unchecked. About a fifth of the library was added after this comparison: most of its magnets, ordered alloys and semimetals, every crystal of over 24 atoms, and those with Pr, Nd or a noble gas.", "properties": {"valence offset": {"bar": "missed, with a mean error in a change of 0.92 eV, against a bar of 0.35 and 1.76 for predicting no change", "least_change_taken_as_resolved": "0.95 eV"}, "conduction offset": {"bar": "missed, with a mean error in a change of 0.70 eV, against a bar of 0.35 and 1.42 for predicting no change", "least_change_taken_as_resolved": "0.95 eV"}}}, "known_limit": "Our DFT code often warns that a k-mesh, which is shifted off Γ, lacks the crystal's symmetry. For 107 bulk crystals with that warning, the HSE06 gaps were within 0.1 eV of VASP's. Its effect on the slabs is untested.", "warnings": ["Under this face, AlGaN₂'s ordered cell has planes with unlike shares of Ga and Al, where a random alloy's are alike. So its bare levels and the values belong to this ordering and ending, and needn't be the alloy's.", "ScAl₃N₄ is a small ordered cell, which stands for a crystal whose mixed atoms are usually disordered. Its gap and band edges may differ from a random one's by a few tenths of an eV.", "AlGaN₂ is a small ordered cell, which stands for a crystal whose mixed atoms are usually disordered. Its gap and band edges may differ from a random one's by a few tenths of an eV.", "Nothing tests how far the two crystals would react in time, or whether this interface could be grown. Other faces, endings or oxygen contents can give very different values."], "substrate": {"formula": "ScAl3N4", "space_group": "Cm", "lattice_lengths_A": [11.554, 3.202, 5.592], "face": "(010)", "cells_in_the_ending": 1, "outer_planes_before_relaxing": "ScAl₃N₄, ScAl₃N₄ at 1.6 Å", "on_the_relaxed_bare_face": "each element's outermost atom lies at a depth of 0.0 Å for Sc, 0.1 Å for N and 0.4 Å for Al", "hse06_gap_eV": 5.04, "r2scan_rvv10_gap_without_spin_orbit_coupling_eV": 4.23, "spin_orbit_coupling_included": false, "bare_ionisation_energy_eV": 6.02, "bare_electron_affinity_eV": 0.98}, "film": {"formula": "AlGaN2", "space_group": "Pmc2_1", "lattice_lengths_A": [3.141, 5.435, 5.088], "face": "(100)", "cells_in_the_ending": 1, "outer_planes_before_relaxing": "Al₂N₂, Ga₂N₂ at 1.6 Å", "on_the_relaxed_bare_face": "each element's outermost atom lies at a depth of 0.0 Å for N, 0.2 Å for Al and 1.5 Å for Ga", "note": "The lattice lengths are the unstrained crystal's, and the bare levels the strained film's.", "hse06_gap_eV": 4.39, "r2scan_rvv10_gap_without_spin_orbit_coupling_eV": 3.55, "spin_orbit_coupling_included": true, "bare_ionisation_energy_eV": 6.72, "bare_electron_affinity_eV": 2.33}, "fit": "2 cells of AlGaN₂(100) on 1 of ScAl₃N₄(010), with [010] along [001], in 56.5 Å² and 192 atoms; the film is strained by +2.9% and −0.6% in the plane and −0.6% along its normal", "values": {"valence_offset_eV": 0.26, "conduction_offset_eV": -0.39, "work_of_separation_J_per_m2": 4.7, "shortest_distance_across_A": 1.87, "interface_dipole_eV": 0.96, "alignment": "straddling (type I), with the lower conduction edge in AlGaN₂ and the higher valence edge in AlGaN₂"}, "standard_errors": {}, "definitions": {"valence_offset_eV": "The film's valence edge less the substrate's.", "conduction_offset_eV": "The film's conduction edge less the substrate's.", "work_of_separation_J_per_m2": "The energy to part the interface into two relaxed slabs, with the film still strained.", "shortest_distance_across_A": "The shortest distance between an atom of the substrate and one of the film.", "interface_dipole_eV": "How far joining raises the film's levels against the substrate's, from where a common vacuum level puts them."}, "search": ["the learned potential PET-MAD, with D3's dispersion, relaxed 32 placings of 2 pairs of endings, and has a work of separation of 4.80 J/m² for this one", "ScAl₃N₄ ends, before relaxing and in one cell of its face, in ScAl₃N₄, ScAl₃N₄ at 1.6 Å", "AlGaN₂ ends, before relaxing and in one cell of its face, in Al₂N₂, Ga₂N₂ at 1.6 Å", "ScAl₃N₄'s indices are on its ordered cell's axes, and its (010) is the (11-20) face of its parent wurtzite", "AlGaN₂'s indices are on its ordered cell's axes, and its (100) is the (11-20) face of its parent wurtzite"], "other_endings": ["in the same DFT with AlGaN₂ ending in Ga₂N₂, Al₂N₂ at 1.6 Å, which ranks 0.40 J/m² behind: valence offset +0.26 eV, conduction offset −0.39 eV, dipole +1.28 eV and work of separation 4.29 J/m², with a bare ionisation energy of 7.04 eV for AlGaN₂ and N–Al nearest across (its joined cell's furthest atom, of N, moved 0.21 Å)"], "bonding": "shortest distance across 1.87 Å (Al–N, the film's atom first); contacts within 1.17 times their covalent radii and 0.7 Å of both atoms' shortest: Al–N 7.1 per nm² at 1.87–1.94 Å, N–Al 5.3 per nm² at 1.90–1.91 Å, N–Sc 1.8 per nm² at 2.04 Å", "structure": {"cell_A": [[5.592, 0.0, 0.0], [0.0, 10.111, 0.0], [0.0, 0.0, 50.4]], "symbols": "Sc Al Al Al N N N N Sc Al Al Al N N N N Sc Al Al Al N N N N Sc Al Al Al N N N N Sc Al Al Al N N N N Sc Al Al Al N N N N Sc Al Al Al N N N N Sc Al Al Al N N N N Sc Al Al Al N N N N Sc Al Al Al N N N N Sc Al Al Al N N N N Sc Al Al Al N N N N Ga Ga N N Al Al N N Ga Ga N N Al Al N N Ga Ga N N Al Al N N Ga Ga N N Al Al N N Ga Ga N N Al Al N N Ga Ga N N Al Al N N Ga Ga N N Al Al N N Ga Ga N N Al Al N N Ga Ga N N Al Al N N Ga Ga N N Al Al N N Ga Ga N N Al Al N N Ga Ga N N Al Al N N", "substrate_atoms": 96, "positions_from_the_learned_potential_A": [[2.72, 4.99, 6.98], [4.48, 2.71, 7.56], [3.01, 0.13, 7.43], [4.41, 7.66, 7.47], [4.64, 4.47, 7.27], [2.86, 1.93, 7.35], [4.55, 9.41, 7.06], [2.78, 6.93, 7.34], [0.03, 10.06, 8.66], [1.87, 7.6, 8.8], [5.57, 5.1, 8.76], [1.83, 2.55, 8.8], [2.0, 9.51, 8.8], [0.0, 7.06, 8.81], [1.73, 4.41, 8.68], [0.01, 2.03, 8.85], [2.77, 5.04, 10.33], [4.69, 2.62, 10.44], [2.84, 0.04, 10.4], [4.64, 7.6, 10.43], [4.78, 4.52, 10.4], [2.82, 2.01, 10.41], [4.58, 9.48, 10.34], [2.78, 7.12, 10.42], [0.0, 10.11, 11.99], [1.91, 7.68, 11.99], [0.04, 5.11, 11.99], [1.86, 2.54, 11.99], [2.0, 9.58, 11.99], [0.04, 7.07, 11.99], [1.76, 4.41, 11.99], [0.0, 2.08, 11.99], [2.8, 5.05, 13.59], [4.7, 2.63, 13.59], [2.83, 0.05, 13.59], [4.66, 7.6, 13.59], [4.79, 4.53, 13.59], [2.84, 2.01, 13.59], [4.55, 9.47, 13.59], [2.8, 7.13, 13.59], [0.0, 10.11, 15.19], [1.91, 7.68, 15.19], [0.04, 5.11, 15.19], [1.86, 2.54, 15.19], [2.0, 9.58, 15.19], [0.04, 7.07, 15.19], [1.76, 4.41, 15.19], [0.0, 2.08, 15.19], [2.8, 5.05, 16.79], [4.7, 2.63, 16.79], [2.83, 0.05, 16.79], [4.66, 7.6, 16.79], [4.79, 4.53, 16.79], [2.84, 2.01, 16.79], [4.55, 9.47, 16.79], [2.8, 7.13, 16.79], [0.0, 10.11, 18.39], [1.91, 7.68, 18.39], [0.04, 5.11, 18.39], [1.86, 2.54, 18.39], [2.0, 9.58, 18.39], [0.04, 7.07, 18.39], [1.76, 4.41, 18.39], [0.0, 2.08, 18.39], [2.8, 5.05, 20.0], [4.7, 2.62, 19.98], [2.83, 0.05, 19.99], [4.65, 7.6, 19.98], [4.79, 4.53, 19.98], [2.83, 2.01, 19.98], [4.56, 9.47, 19.99], [2.8, 7.13, 19.98], [0.0, 10.1, 21.6], [1.9, 7.67, 21.57], [0.04, 5.1, 21.58], [1.85, 2.54, 21.58], [1.99, 9.58, 21.58], [0.03, 7.06, 21.57], [1.76, 4.41, 21.62], [5.59, 2.07, 21.57], [2.79, 5.03, 23.24], [4.69, 2.61, 23.15], [2.82, 0.04, 23.18], [4.64, 7.59, 23.16], [4.79, 4.51, 23.17], [2.82, 2.01, 23.17], [4.55, 9.46, 23.21], [2.79, 7.1, 23.14], [5.58, 10.09, 24.82], [1.88, 7.63, 24.72], [0.0, 5.09, 24.78], [1.83, 2.56, 24.76], [1.98, 9.52, 24.75], [0.01, 7.04, 24.75], [1.76, 4.44, 24.92], [5.58, 2.07, 24.73], [0.14, 0.15, 43.23], [1.64, 2.67, 43.24], [5.53, 1.96, 43.42], [1.84, 4.49, 43.42], [4.59, 2.56, 41.94], [2.79, 0.03, 41.94], [4.57, 4.45, 41.91], [2.81, 1.92, 41.92], [5.56, 0.04, 40.32], [1.82, 2.56, 40.32], [5.52, 2.0, 40.34], [1.86, 4.53, 40.34], [4.61, 2.57, 38.78], [2.77, 0.04, 38.78], [4.56, 4.46, 38.78], [2.81, 1.93, 38.78], [5.55, 0.04, 37.22], [1.83, 2.56, 37.23], [5.53, 2.0, 37.23], [1.85, 4.52, 37.22], [4.61, 2.57, 35.66], [2.77, 0.03, 35.66], [4.57, 4.47, 35.66], [2.82, 1.92, 35.66], [5.55, 0.04, 34.1], [1.83, 2.56, 34.1], [5.53, 2.0, 34.1], [1.85, 4.52, 34.1], [4.61, 2.57, 32.54], [2.77, 0.03, 32.54], [4.57, 4.47, 32.54], [2.82, 1.92, 32.54], [5.56, 0.04, 31.0], [1.83, 2.56, 30.98], [5.54, 2.0, 30.98], [1.85, 4.52, 30.99], [4.61, 2.56, 29.42], [2.77, 0.03, 29.44], [4.57, 4.46, 29.43], [2.82, 1.93, 29.42], [5.54, 0.03, 27.92], [1.84, 2.56, 27.85], [5.53, 2.0, 27.85], [1.85, 4.52, 27.91], [4.62, 2.6, 26.28], [2.79, 0.02, 26.33], [4.57, 4.5, 26.28], [2.82, 1.93, 26.27], [0.14, 5.2, 43.23], [1.64, 7.73, 43.24], [5.54, 7.01, 43.42], [1.84, 9.54, 43.42], [4.59, 7.62, 41.94], [2.79, 5.09, 41.94], [4.57, 9.51, 41.91], [2.81, 6.98, 41.92], [5.56, 5.09, 40.32], [1.82, 7.62, 40.32], [5.52, 7.06, 40.34], [1.86, 9.58, 40.34], [4.61, 7.62, 38.78], [2.77, 5.09, 38.78], [4.56, 9.52, 38.78], [2.81, 6.98, 38.78], [5.55, 5.09, 37.22], [1.83, 7.61, 37.23], [5.53, 7.06, 37.23], [1.85, 9.57, 37.22], [4.61, 7.62, 35.66], [2.77, 5.09, 35.66], [4.57, 9.52, 35.66], [2.82, 6.98, 35.66], [5.55, 5.09, 34.1], [1.83, 7.61, 34.1], [5.53, 7.06, 34.1], [1.85, 9.57, 34.1], [4.61, 7.62, 32.54], [2.77, 5.09, 32.54], [4.57, 9.52, 32.54], [2.82, 6.98, 32.54], [5.56, 5.09, 30.98], [1.83, 7.62, 30.98], [5.54, 7.05, 30.99], [1.85, 9.58, 30.99], [4.62, 7.62, 29.43], [2.77, 5.09, 29.45], [4.56, 9.51, 29.47], [2.82, 6.99, 29.42], [5.56, 5.08, 27.87], [1.83, 7.62, 27.85], [5.54, 7.03, 27.88], [1.83, 9.58, 27.88], [4.61, 7.58, 26.32], [2.76, 5.09, 26.36], [4.52, 9.45, 26.45], [2.8, 6.98, 26.26]], "relaxed_positions_A": [[2.72, 4.99, 6.98], [4.48, 2.71, 7.56], [3.01, 0.13, 7.43], [4.41, 7.66, 7.47], [4.64, 4.47, 7.27], [2.86, 1.93, 7.35], [4.55, 9.41, 7.06], [2.78, 6.93, 7.34], [0.03, 10.06, 8.66], [1.87, 7.6, 8.8], [5.57, 5.1, 8.76], [1.83, 2.55, 8.8], [2.0, 9.51, 8.8], [0.0, 7.06, 8.81], [1.73, 4.41, 8.68], [0.01, 2.03, 8.85], [2.77, 5.04, 10.33], [4.69, 2.62, 10.44], [2.84, 0.04, 10.4], [4.64, 7.6, 10.43], [4.78, 4.52, 10.4], [2.82, 2.01, 10.41], [4.58, 9.48, 10.34], [2.78, 7.12, 10.42], [0.0, 10.11, 11.99], [1.91, 7.68, 11.99], [0.04, 5.11, 11.99], [1.86, 2.54, 11.99], [2.0, 9.58, 11.99], [0.04, 7.07, 11.99], [1.76, 4.41, 11.99], [0.0, 2.08, 11.99], [2.8, 5.05, 13.59], [4.7, 2.63, 13.59], [2.83, 0.05, 13.59], [4.66, 7.6, 13.59], [4.79, 4.53, 13.59], [2.84, 2.01, 13.59], [4.55, 9.47, 13.59], [2.8, 7.13, 13.59], [0.0, 10.11, 15.19], [1.91, 7.68, 15.19], [0.04, 5.11, 15.19], [1.86, 2.54, 15.19], [2.0, 9.58, 15.19], [0.04, 7.07, 15.19], [1.76, 4.41, 15.19], [0.0, 2.08, 15.19], [2.8, 5.05, 16.79], [4.7, 2.63, 16.79], [2.83, 0.05, 16.79], [4.66, 7.6, 16.79], [4.79, 4.53, 16.79], [2.84, 2.01, 16.79], [4.55, 9.47, 16.79], [2.8, 7.13, 16.79], [0.0, 10.11, 18.39], [1.91, 7.68, 18.39], [0.04, 5.11, 18.39], [1.86, 2.54, 18.39], [2.0, 9.58, 18.39], [0.04, 7.07, 18.39], [1.76, 4.41, 18.39], [0.0, 2.08, 18.39], [2.79, 5.04, 20.0], [4.7, 2.62, 19.98], [2.83, 0.05, 19.99], [4.65, 7.6, 19.98], [4.79, 4.53, 19.99], [2.83, 2.02, 19.99], [4.56, 9.47, 19.99], [2.8, 7.12, 19.98], [-0.0, 10.09, 21.6], [1.9, 7.67, 21.57], [0.03, 5.11, 21.59], [1.85, 2.54, 21.58], [1.99, 9.57, 21.58], [0.03, 7.07, 21.58], [1.76, 4.42, 21.62], [5.59, 2.06, 21.57], [2.79, 5.02, 23.25], [4.69, 2.61, 23.16], [2.82, 0.04, 23.19], [4.64, 7.59, 23.17], [4.79, 4.51, 23.17], [2.82, 2.02, 23.18], [4.55, 9.47, 23.22], [2.79, 7.09, 23.15], [5.58, 10.08, 24.83], [1.88, 7.62, 24.73], [-0.0, 5.09, 24.79], [1.83, 2.56, 24.77], [1.98, 9.52, 24.76], [0.01, 7.05, 24.76], [1.76, 4.44, 24.93], [5.58, 2.05, 24.74], [0.14, 0.15, 43.25], [1.64, 2.67, 43.25], [5.54, 1.96, 43.44], [1.84, 4.48, 43.44], [4.59, 2.56, 41.96], [2.79, 0.03, 41.96], [4.57, 4.45, 41.93], [2.81, 1.92, 41.93], [5.56, 0.03, 40.34], [1.82, 2.56, 40.34], [5.52, 2.0, 40.36], [1.86, 4.53, 40.36], [4.61, 2.57, 38.8], [2.77, 0.03, 38.8], [4.56, 4.46, 38.8], [2.81, 1.93, 38.8], [5.55, 0.04, 37.24], [1.83, 2.55, 37.24], [5.53, 2.0, 37.24], [1.85, 4.52, 37.24], [4.61, 2.57, 35.68], [2.77, 0.03, 35.68], [4.57, 4.47, 35.68], [2.82, 1.92, 35.68], [5.55, 0.04, 34.12], [1.83, 2.55, 34.12], [5.53, 2.0, 34.12], [1.85, 4.52, 34.12], [4.61, 2.57, 32.56], [2.77, 0.03, 32.56], [4.57, 4.47, 32.56], [2.82, 1.92, 32.56], [5.56, 0.04, 31.02], [1.83, 2.56, 31.0], [5.54, 2.0, 31.0], [1.85, 4.52, 31.01], [4.61, 2.57, 29.44], [2.77, 0.03, 29.45], [4.57, 4.46, 29.44], [2.82, 1.93, 29.43], [5.54, 0.04, 27.94], [1.84, 2.56, 27.87], [5.53, 2.01, 27.87], [1.85, 4.52, 27.93], [4.62, 2.6, 26.29], [2.79, 0.02, 26.35], [4.57, 4.5, 26.28], [2.81, 1.93, 26.28], [0.14, 5.2, 43.25], [1.64, 7.73, 43.25], [5.54, 7.01, 43.44], [1.84, 9.54, 43.44], [4.59, 7.62, 41.96], [2.79, 5.09, 41.96], [4.57, 9.51, 41.93], [2.81, 6.98, 41.93], [5.56, 5.09, 40.34], [1.82, 7.62, 40.34], [5.52, 7.06, 40.36], [1.86, 9.58, 40.36], [4.61, 7.62, 38.8], [2.77, 5.09, 38.8], [4.56, 9.52, 38.8], [2.81, 6.98, 38.8], [5.55, 5.09, 37.24], [1.83, 7.61, 37.24], [5.53, 7.06, 37.24], [1.85, 9.57, 37.24], [4.61, 7.62, 35.68], [2.77, 5.09, 35.68], [4.57, 9.52, 35.68], [2.82, 6.98, 35.68], [5.55, 5.09, 34.12], [1.83, 7.61, 34.12], [5.53, 7.06, 34.12], [1.85, 9.57, 34.12], [4.61, 7.62, 32.56], [2.77, 5.09, 32.56], [4.57, 9.52, 32.56], [2.82, 6.98, 32.56], [5.56, 5.09, 31.0], [1.83, 7.62, 31.0], [5.54, 7.05, 31.0], [1.85, 9.58, 31.0], [4.62, 7.62, 29.44], [2.77, 5.1, 29.46], [4.56, 9.51, 29.48], [2.82, 6.99, 29.43], [5.56, 5.08, 27.89], [1.83, 7.62, 27.86], [5.54, 7.03, 27.89], [1.83, 9.58, 27.89], [4.61, 7.58, 26.33], [2.75, 5.09, 26.37], [4.52, 9.46, 26.46], [2.79, 6.98, 26.27]], "largest_force_eV_per_A": 0.036}, "run_times": ["structure search with the learned potential PET-MAD and D3 (192 atoms): 332 s on 16 vCPUs (Intel Xeon).", "r²SCAN+rVV10 potentials and edges of a bulk crystal in our DFT code, 2 runs (8 atoms): 4 to 5 s each on 16 vCPUs (AMD EPYC).", "HSE06 band edges of a bulk crystal in our DFT code, 2 runs (8 atoms): 7 to 8 s each on 16 vCPUs (AMD EPYC).", "r²SCAN+rVV10 relaxation of a slab in our DFT code, 5 runs (96 to 192 atoms): 65 to 258 s each on 16 vCPUs (AMD EPYC, Intel Xeon).", "r²SCAN+rVV10 single point of a slab in our DFT code, 5 runs (96 to 192 atoms): 20 to 185 s each on 16 vCPUs (AMD EPYC)."]}